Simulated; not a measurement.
{"property": "how strain changes a point defect's energies", "host": "α-Al2O3", "formula": "Al2O3", "defect": "Os on a site of Al", "symbol": "Os_Al", "method": "Plane-wave PAW DFT, in a supercell of 190 sites with one k-point away from Γ, Gaussian smearing of 0.01 eV and no symmetry, at 0 K and without vibrations, dispersion or spin–orbit coupling. Each charge starts from its own lowest site, structure and spin, which a search of many sites, rebonded shapes and random moves had found in r²SCAN and HSE06, without strain. HSE06 relaxed the atoms to 0.005 eV/Å without strain, and to 0.01 at each strain of the series. DD-r²SCAN and r²SCAN each moved the atoms again, without strain. Each method has its own lattice and elastic constants, and its cutoff's middle is 510 eV in HSE06, 570 eV in DD-r²SCAN and 570 eV in r²SCAN. DD-r²SCAN is a dielectric-dependent global hybrid on r²SCAN, whose 32.2% of exact exchange is the inverse of r²SCAN's optical permittivity. G₀W₀ gives only the slope of the host's gap, on r²SCAN's orbitals and lattice and among 4×4×4 k-points. Each relaxed cell was searched for lower electronic states, with an open shell's net spin held. A strained one starts from the unstrained structure and magnetic order, so another form may come lower under strain. Dipoles come from the stress less the perfect supercell's, averaged over the defect's own symmetry. Charged formation energies have Kumagai and Oba's correction, with r²SCAN's static permittivity and its slope in the strain. Their dipoles take the band edge's own slope, in place of the program's estimated offset.", "known_error": "Against measurements, and as a share of their mean size, HSE06 missed the volumes of 12 dopants in Si, Ge, GaAs and diamond by 20% on average, the pressure shifts of 16 levels in Si, Ge, GaAs and InP by 19%, and the traceless dipoles of 6 defects in Si and diamond by 26%, with every clear sign right. Most of those levels' shifts are largely the band's own. No other host was checked, and so no oxide or nitride.", "definitions": "Strain and stress are positive in tension. The conventional cell's a lies along x and its b in the plane of x and y, and tensors are listed as xx, yy, zz, yz, xz and xy. The elastic dipole is minus the formation energy's slope in the strain, with the atoms' chemical potentials fixed. The relaxation volume is that energy's slope in the pressure, where 1 Å³ is 6.24 meV/GPa. It's the crystal's change of volume at a fixed number of sites. An atom's listed neighbours are only its nearest, and may leave out bonds that are over about a tenth longer. A charged defect's values depend on where its electrons go, and have the Fermi level tied to the valence band's top unless they name the conduction band. Where a strain splits either edge, dipoles and slopes take its mean, while the series takes the highest valence state and the lowest conduction one. Under biaxial strain the crystal is a film on the named plane with a free face, and under uniaxial stress a bar along the named direction with free sides, both by linear elasticity. Slopes are for the printed orientation under each equivalent plane or direction. The series takes at each sign the one that lowers the energy most, as if the defect could turn. Each charge is oriented and turned by itself, so the difference of two charges' printed slopes needn't be a level's. The values hold only for the printed form and its copies under the host's symmetry. Any form on an unlike site or along an unlike bond wasn't strained, though it can lie close in energy and have slopes of the other sign.", "notes": ["By the search it can also take the charge -5, -3, +2 and +3, at which it wasn't strained.", "All the methods share a supercell and k-point that needn't have the host's symmetry. Where an unpaired electron has nearly equal orbitals to choose from, that can pick one or turn the dipole."], "host_crystal": {"space_group": "R-3c", "a_b_c_Å": {"HSE06": [4.753, 4.753, 12.98], "DD-r²SCAN": [4.719, 4.719, 12.89], "r²SCAN": [4.759, 4.759, 12.996]}, "volume_per_atom_Å3": {"HSE06": 8.46, "DD-r²SCAN": 8.29, "r²SCAN": 8.5}, "bulk_modulus_GPa": {"HSE06": 258, "DD-r²SCAN": 277, "r²SCAN": 255}, "elastic_constants_in_HSE06_GPa": {"C11": 500, "C12": 166, "C13": 121, "C14": 21, "C24": -21, "C33": 503, "C44": 150, "C56": 21, "C66": 167}, "band_gap_eV": {"HSE06": 8.17, "DD-r²SCAN": 10.51, "r²SCAN": 7.15}, "gap_under_pressure_meV_per_GPa": {"HSE06": 51.3, "DD-r²SCAN": 50.2, "r²SCAN": 49.6, "G₀W₀": 56.8}, "dipole_to_add_per_unit_charge_for_the_conduction_band_in_HSE06_eV": [17.6, 17.6, 5.3, 0.0, 0.0, 0.0]}, "states": [{"charge": 1, "net_spin_μB": 2, "structure_in_HSE06": {"point_group_within_0.04_Å": "1", "in_words": "One Os has 6 O at 1.93 to 2.02 Å and 1 Al at 2.72 Å, and lies on a site of Al, which in the perfect crystal has 6 neighbours at a mean 1.91 Å. The largest moments, in μB, are 1.48 on Os and 0.13 on O.", "nearest_atoms_Å": ["Os 0.00 0.00 0.00", "O -0.75 1.51 0.93", "O 0.78 -1.28 -1.29", "O -0.94 -1.47 0.93", "O 1.75 -0.11 0.94", "O -1.50 -0.04 -1.31", "O 0.75 1.32 -1.33", "Al 0.01 0.01 -2.72"]}, "Bader_charges_and_volumes_in_HSE06": "Os +2.07 e and 11.0 Å³; the perfect host's Al +2.59 e and 3.1 Å³; the perfect host's O -1.72 e and 12.0 Å³", "elastic_dipole_eV": {"HSE06": [9.4, 8.4, 16.5, -0.9, 0.0, 1.1], "DD-r²SCAN": [10.3, 9.3, 17.4, -1.0, 0.0, 1.2], "r²SCAN": [9.8, 8.8, 16.9, -0.9, 0.0, 1.2]}, "relaxation_volume_Å3": {"HSE06": 7.2, "DD-r²SCAN": 7.2, "r²SCAN": 7.5}, "relaxation_volume_with_the_Fermi_level_at_the_conduction_band_Å3": {"HSE06": 15.4, "DD-r²SCAN": 15.3, "r²SCAN": 15.5}, "slopes_of_the_formation_energy": {"meV_per_%_of_biaxial_strain": {"(0 0 1)": {"HSE06": -98, "DD-r²SCAN": -112, "r²SCAN": -107}}, "meV_per_%_of_strain_under_uniaxial_stress": {"[1 0 0]": {"HSE06": -42, "DD-r²SCAN": -48, "r²SCAN": -46}, "[0 1 0]": {"HSE06": -18, "DD-r²SCAN": -22, "r²SCAN": -20}, "[1 1 0]": {"HSE06": -43, "DD-r²SCAN": -49, "r²SCAN": -47}}}}, {"charge": 0, "net_spin_μB": 1, "structure_in_HSE06": {"point_group_within_0.04_Å": "3", "in_words": "One Os has 6 O at 2.02 to 2.04 Å and 4 Al at 2.68 to 2.81 Å, and lies on a site of Al, which in the perfect crystal has 6 neighbours at a mean 1.91 Å. The largest moments, in μB, are 0.78 on Os.", "nearest_atoms_Å": ["Os 0.00 0.00 0.00", "O 0.99 1.49 -0.94", "O -1.79 0.11 -0.94", "O 0.79 -1.60 -0.94", "O -0.78 1.31 1.35", "O -0.74 -1.33 1.35", "O 1.52 0.02 1.35", "Al 0.00 0.00 2.68", "Al -2.40 1.38 0.42", "Al 0.01 -2.77 0.42", "Al 2.40 1.39 0.42"]}, "Bader_charges_and_volumes_in_HSE06": "Os +1.60 e and 12.3 Å³", "elastic_dipole_eV": {"HSE06": [12.2, 12.2, 11.8, 0.0, 0.0, 0.0], "DD-r²SCAN": [13.5, 13.5, 12.7, 0.0, 0.0, 0.0], "r²SCAN": [12.7, 12.7, 11.7, 0.0, 0.0, 0.0]}, "relaxation_volume_Å3": {"HSE06": 7.5, "DD-r²SCAN": 7.7, "r²SCAN": 7.7}, "slopes_of_the_formation_energy": {"meV_per_%_of_biaxial_strain": {"(0 0 1)": {"HSE06": -188, "DD-r²SCAN": -209, "r²SCAN": -198}}, "meV_per_%_of_strain_under_uniaxial_stress": {"[1 0 0], [0 1 0], [1 1 0]": {"HSE06": -66, "DD-r²SCAN": -74, "r²SCAN": -70}}}}, {"charge": -1, "net_spin_μB": 0, "structure_in_HSE06": {"point_group_within_0.1_Å": "3", "in_words": "One Os has 6 O at 2.08 Å, 1 Al at 2.55 Å and 3 Al at 2.75 Å, and lies on a site of Al, which in the perfect crystal has 6 neighbours at a mean 1.91 Å.", "nearest_atoms_Å": ["Os 0.00 0.00 0.00", "O 1.82 0.13 -1.01", "O -1.58 0.03 1.35", "O -0.80 -1.64 -1.01", "O -1.02 1.51 -1.01", "O 0.81 1.36 1.35", "O 0.77 -1.38 1.35", "Al 0.00 0.00 2.55", "Al 0.00 -2.72 0.36", "Al 2.36 1.36 0.36", "Al -2.36 1.36 0.36"]}, "Bader_charges_and_volumes_in_HSE06": "Os +1.05 e and 13.7 Å³", "elastic_dipole_eV": {"HSE06": [17.3, 17.3, 8.9, 0.0, 0.0, 0.0], "DD-r²SCAN": [18.9, 18.9, 9.9, 0.0, 0.0, 0.0], "r²SCAN": [17.7, 17.7, 8.6, 0.0, 0.0, 0.0]}, "relaxation_volume_Å3": {"HSE06": 8.9, "DD-r²SCAN": 9.1, "r²SCAN": 9.1}, "relaxation_volume_with_the_Fermi_level_at_the_conduction_band_Å3": {"HSE06": 0.7, "DD-r²SCAN": 1.0, "r²SCAN": 1.1}, "slopes_of_the_formation_energy": {"meV_per_%_of_biaxial_strain": {"(0 0 1)": {"HSE06": -304, "DD-r²SCAN": -330, "r²SCAN": -314}}, "meV_per_%_of_strain_under_uniaxial_stress": {"[1 0 0], [0 1 0], [1 1 0]": {"HSE06": -107, "DD-r²SCAN": -116, "r²SCAN": -111}}}}], "levels": [{"transition": "(+1/0)", "above_the_valence_band_eV": {"HSE06": 3.51, "DD-r²SCAN": 4.52, "r²SCAN": 2.84}, "growth_of_its_distance_from_the_valence_band_meV_per_GPa": {"HSE06": 2, "DD-r²SCAN": 3, "r²SCAN": 1}, "growth_of_its_distance_from_the_conduction_band_meV_per_GPa": {"HSE06": 50, "DD-r²SCAN": 48, "r²SCAN": 48}}, {"transition": "(0/-1)", "above_the_valence_band_eV": {"HSE06": 4.94, "DD-r²SCAN": 6.07, "r²SCAN": 4.21}, "growth_of_its_distance_from_the_valence_band_meV_per_GPa": {"HSE06": 9, "DD-r²SCAN": 9, "r²SCAN": 8}, "growth_of_its_distance_from_the_conduction_band_meV_per_GPa": {"HSE06": 42, "DD-r²SCAN": 41, "r²SCAN": 41}}], "agreement_of_the_methods": "Each of the defect's volumes and slopes has 3 methods. Of the 16 that aren't close to zero, they agree on every sign, and their range is a median 8% of the largest size. They agree on the order of the charges' volumes.", "series_in_HSE06": {"hydrostatic_pressure": {"volume_change_%": [-1.5, 0.0, 1.5], "pressure_GPa": [3.99, 0.0, -3.74], "band_gap_eV": [8.369, 8.17, 7.973], "charge_+1": {"change_in_formation_energy_meV": [179, 0, -170], "the_same_at_the_conduction_band_meV": [378, 0, -367], "mean_distance_from_Os_to_its_6_nearest_O_Å": [1.975, 1.982, 1.988]}, "charge_0": {"change_in_formation_energy_meV": [185, 0, -177], "mean_distance_from_Os_to_its_6_nearest_O_Å": [2.022, 2.03, 2.038]}, "charge_-1": {"change_in_formation_energy_meV": [218, 0, -210], "mean_distance_from_Os_to_its_6_nearest_O_Å": [2.072, 2.081, 2.09]}, "(+1/0)_above_the_valence_band_eV": [3.517, 3.511, 3.504], "(0/-1)_above_the_valence_band_eV": [4.975, 4.943, 4.909]}, "biaxial_strain_on_(0 0 1)": {"strain_%": [-2.0, -1.0, 0.0, 1.0, 2.0], "stress_GPa": [-13.01, -6.29, 0.0, 5.88, 11.37], "volume_change_per_unit_strain": 1.52, "band_gap_eV": [8.594, 8.408, 8.17, 7.843, 7.519], "rise_of_the_valence_top_beyond_its_mean_slope_meV": [222, 88, 0, -2, -6], "charge_+1": {"change_in_formation_energy_meV": [418, 186, 0, -99, -200], "the_same_at_the_conduction_band_meV": [842, 424, 0, -426, -851], "mean_distance_from_Os_to_its_6_nearest_O_Å": [1.967, 1.975, 1.982, 1.989, 1.996]}, "charge_0": {"change_in_formation_energy_meV": [366, 186, 0, -189, -379], "mean_distance_from_Os_to_its_6_nearest_O_Å": [2.013, 2.022, 2.03, 2.038, 2.047]}, "charge_-1": {"change_in_formation_energy_meV": [342, 206, 0, -311, -634], "mean_distance_from_Os_to_its_6_nearest_O_Å": [2.061, 2.071, 2.081, 2.09, 2.1]}, "(+1/0)_above_the_valence_band_eV": [3.459, 3.511, 3.511, 3.421, 3.332], "(0/-1)_above_the_valence_band_eV": [4.918, 4.962, 4.943, 4.821, 4.687]}, "uniaxial_stress_along_[1 0 0]_unless_another_is_named": {"strain_%": [-1.0, 0.0, 1.0], "stress_GPa": [-4.3, 0.0, 4.23], "volume_change_per_unit_strain": 0.53, "band_gap_eV": [8.242, 8.17, 8.053], "rise_of_the_valence_top_beyond_its_mean_slope_meV": [40, 0, 0], "charge_+1": {"direction": ["[0 1 0]", null, "[1 1 0]"], "change_in_formation_energy_meV": [58, 0, -44], "the_same_at_the_conduction_band_meV": [130, 0, -161], "mean_distance_from_Os_to_its_6_nearest_O_Å": [1.979, 1.982, 1.984]}, "charge_0": {"change_in_formation_energy_meV": [64, 0, -67], "mean_distance_from_Os_to_its_6_nearest_O_Å": [2.027, 2.03, 2.033]}, "charge_-1": {"change_in_formation_energy_meV": [63, 0, -110], "mean_distance_from_Os_to_its_6_nearest_O_Å": [2.077, 2.081, 2.084]}, "(+1/0)_above_the_valence_band_eV": [3.518, 3.511, 3.487], "(0/-1)_above_the_valence_band_eV": [4.941, 4.943, 4.9]}}, "run_times": ["HSE06 relaxation and search for lower states of the perfect supercell, in the DFT code (190 atoms): 35 s on one H200.", "HSE06 relaxation and search for lower states, in the DFT code, 3 runs (190 atoms): 27 to 69 s each on one H100.", "HSE06 relaxations and searches for lower states under strain of the perfect supercell, in the DFT code (190 atoms): 43 s on one H100.", "HSE06 relaxations and searches for lower states under strain of the perfect supercell, in the DFT code, 4 runs (190 atoms): 38 to 74 s each on one H200.", "HSE06 relaxations and searches for lower states under strain, in the DFT code, 3 runs (190 atoms): 156 to 460 s each on one H100.", "DD-r²SCAN relaxation and search for lower states of the perfect supercell, in the DFT code (190 atoms): 36 s on one H200.", "DD-r²SCAN relaxation and search for lower states, in the DFT code, 3 runs (190 atoms): 38 to 99 s each on one H100.", "r²SCAN relaxation and search for lower states of the perfect supercell, in the DFT code (190 atoms): 118 s on 8 vCPUs (AMD EPYC).", "r²SCAN relaxation and search for lower states, in the DFT code, 3 runs (190 atoms): 219 to 478 s each on 8 vCPUs (Intel Xeon)."]}